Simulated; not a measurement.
{"series": "Thermal ALD from Ti(N(CH3)2)2Cl2 and SiH2I2", "what_changes": "the film or its face", "about": "These values are gathered from the members' own records, and the series may have further members that aren't given here. A pair of members is compared in the methods that have both. The methods disagree on it if two put it in opposite orders, each by more than any stated margin, and it's otherwise too close to tell if one is within that margin. Signs are counted likewise. A percentage is null where the mean size is within the margin. Agreement between methods doesn't show that they're right.", "quantities": [{"quantity": "the lowest temperature at which the precursor by itself goes on depositing its metal, or a carbide, nitride, oxide or phosphide of it, in K", "methods_and_checks": ["Our own mean-field simulations of thermal ALD on one face of the film, every 25 °C from 50 to 650 °C, with rate constants from plane-wave DFT: rev-vdW-DF2's structures and vibrations, and each functional's single points. Doses are 10 Pa of the precursor for 2 s and 100 Pa of each co-reactant for 10 s. optB88-vdW is close kin to rev-vdW-DF2, and RPBE has no dispersion, which can give a molecule a false barrier to landing. The model has only the film's own surface and buries free carbon only where a quantity says so, so it can miss the decomposition that ends a real window. It assumes that by-products never return, so that an uphill cycle can run, that a dose of Si or B limits itself, and that just one layer of a compound film can react in a cycle, and mixes freely. It also assumes that H and a co-reactant's own species don't crowd the precursor's, though in DFT's layers they do. Many windows rest on that, so a note gives rev-vdW-DF2's value with shared crowding where it differs. Each cycle has its own list of steps, whose choice can change a carbon-bearing precursor's growth hundreds of times, and decide whether there is any. A full layer can jam, since a step's products need their whole size in it, which can give a false lack of growth. Growth can be very sensitive to those sizes: making one residue 7% smaller cut one cycle's a hundredfold, and giving fragments that differ only in H their own sizes, in place of one, moved some onsets by over 200 K, in several functionals alike. Growth counts as the film's where it's near its composition, the precursor doesn't go on depositing with its residues, and no one foreign solid stays favoured, with over one atom a nm² of its foreign elements on the face, through all the doses (in unlimited growth, the precursor's) of the last cycle, or of most of the last ones where they swing. One usually is after some dose, so a real film may be impure. Growth doesn't count as self-limited where a longer dose of the precursor, or of a co-reactant with Al or Zn, was found to raise the deposit steeply, to several layers. All four functionals put every checked deposition from a halide, a carbonyl or RuO4 too far uphill, by about half of its enthalpy's mean size, so a lack of growth, or etching, may be false even where they agree. This model missed our pass mark against published processes (70% of each outcome right, and temperatures within 50 K, better than guessing their median and 75% in order). So did an earlier version, whose cases guided its changes. It ran at its own doses, on flat faces, and is fitted to no case, but wasn't built blind to any. Growth counted, self-limited or not, at any temperature that the paper tried, unless one foreign solid stayed favoured. The figures are rev-vdW-DF2's. Its new cases are too few for a pass. Of 6 processes that grew the metal, it grew it in 3, but all of those are just old cases with one more dose. In 6 that grew an oxide or a nitride, it grew no metal, but nothing else either. For 7 precursors, its temperatures of decomposition were a mean 219 K from the published ones (42% of the absolute temperature; +162 K with its sign), or 120 K (23%; +40 K) if their carbon can become graphite, against 85 K for guessing their median. Many of the published ones are only upper bounds, and one is disputed. On the old cases, which are no test of the changes, it grew the metal in 19 of the 24 that did (RPBE in 4, and rev-vdW-DF2 in 2 if every adsorbate crowds every other), and wrongly in 3 of the 11 that didn't. It was off by 78 K (16%; +58 K) in 18 lowest reported temperatures of growth, against 47 K for guessing, and by 267 K (50%; +255 K) in 8 of decomposition, or 126 K (24%; +37 K) with graphite, against 86 K. Temperatures outside 50 to 650 °C count as those ends, and without graphite 9 of the 15 precursors didn't decompose below 650 °C. Most of the processes that grew the metal burn the ligands of Ru, Rh or Ir, and none confirms the model's growth from a chloride, or of a silicide or an aluminide. The model also missed our pass mark on published processes for Co, Cu, Ni, Pt, W and four nitrides, with no silicide or aluminide among them. They were listed beforehand, but the model was then changed after runs on closely related cycles, and a few weren't calculated. In rev-vdW-DF2 it grew the metal in 13 of 15 that did (7 if every adsorbate crowds every other, and 4 in RPBE), though two of those were only a Cu precursor's own decomposition. The count stayed at 13 until more of nitrogen's steps were added, which made it 14, but that came after these results had been seen, so the gain is no test. It grew the metal in just 2 of 12 more that had been set aside as poorer tests. It grew a conducting nitride in 2 of 10 that did, and only from 450 °C. Of 28 that gave an oxide, another nitride or nothing, it wrongly grew the conductor in 11 (4 with that crowding), and nothing in 14. With O₂ or O₃ as the only co-reactant, all 12 processes of Co, Cu, Ni and W really gave oxides, but it gave the metal in 7. It was off by a mean 122 K (23% of the absolute temperature; +89 K with its sign) in 11 lowest reported temperatures of growth, most of all on the nitrides, against 79 K for guessing their median. In 11 temperatures of decomposition, many only bounds and none on Cu or Ni, it was off by 264 K (51%; +264 K), or 135 K (26%; +84 K) with graphite, against 66 K. Those figures count as 650 °C the 2 that didn't grow below that, and the 7 that didn't decompose (1 with graphite)."], "members": [{"member": "C49-TiSi₂(021)", "note": "No temperature can be given in RPBE. With shared crowding, 798 K. Any metal from the precursor by itself grows at this compound face's rates, though it would soon cover the face, so such growth may be false. The precursor's carbon has no sink in the model's main runs, so any that stays shuts the face, and limits the growth by assumption. A lack of deposition by the precursor alone, or a window's upper end, is therefore no sign that it's stable. In the other limit, if its carbon can also become graphite with no barrier, which may be too easy, the precursor alone first goes on depositing at 175 °C in rev-vdW-DF2. Only bare C atoms and chains become graphite, so any other fragments can jam the face, and delay that by over 100 K.", "rev-vdW-DF2": 548.0, "r²SCAN+rVV10": 598.0, "optB88-vdW": 548.0}, {"member": "C54-TiSi₂(111)", "note": "No temperature can be given in RPBE. Any metal from the precursor by itself grows at this compound face's rates, though it would soon cover the face, so such growth may be false. The precursor's carbon has no sink in the model's main runs, so any that stays shuts the face, and limits the growth by assumption. A lack of deposition by the precursor alone, or a window's upper end, is therefore no sign that it's stable. In the other limit, if its carbon can also become graphite with no barrier, which may be too easy, the precursor alone first goes on depositing at 225 °C in rev-vdW-DF2. Only bare C atoms and chains become graphite, so any other fragments can jam the face, and delay that by over 100 K. Near or below the simulated amounts of C*, DFT's layers rebuild the face or react, so their saturation is unsure, and a real face may go on reacting.", "rev-vdW-DF2": 523.0, "r²SCAN+rVV10": 573.0, "optB88-vdW": 548.0}, {"member": "C54-TiSi₂(131)", "note": "No temperature can be given in RPBE. With shared crowding, 823 K. Any metal from the precursor by itself grows at this compound face's rates, though it would soon cover the face, so such growth may be false. The precursor's carbon has no sink in the model's main runs, so any that stays shuts the face, and limits the growth by assumption. A lack of deposition by the precursor alone, or a window's upper end, is therefore no sign that it's stable. In the other limit, if its carbon can also become graphite with no barrier, which may be too easy, the precursor alone first goes on depositing at 500 °C in rev-vdW-DF2. Only bare C atoms and chains become graphite, so any other fragments can jam the face, and delay that by over 100 K.", "rev-vdW-DF2": 773.0, "r²SCAN+rVV10": 848.0, "optB88-vdW": 823.0}, {"member": "Ti₅Si₃(0001)", "note": "With shared crowding, 598 K. Any metal from the precursor by itself grows at this compound face's rates, though it would soon cover the face, so such growth may be false. The precursor's carbon has no sink in the model's main runs, so any that stays shuts the face, and limits the growth by assumption. A lack of deposition by the precursor alone, or a window's upper end, is therefore no sign that it's stable. In the other limit, if its carbon can also become graphite with no barrier, which may be too easy, the precursor alone first goes on depositing at 300 °C in rev-vdW-DF2. Only bare C atoms and chains become graphite, so any other fragments can jam the face, and delay that by over 100 K.", "rev-vdW-DF2": 573.0, "r²SCAN+rVV10": 623.0, "optB88-vdW": 598.0, "RPBE": 673.0}], "agreement": {"margin": 25.0, "all methods but RPBE": {"on_each_member's_sign": {"agree": 4, "disagree": 0}, "on_each_pair's_order": {"agree": 4, "disagree": 0, "too_close_to_tell": 2}}, "all methods": {"on_each_member's_sign": {"agree": 4, "disagree": 0}, "on_each_pair's_order": {"agree": 4, "disagree": 0, "too_close_to_tell": 2}}, "r²SCAN+rVV10 against rev-vdW-DF2": {"on_each_member's_sign": {"agree": 4, "disagree": 0}, "on_each_pair's_order": {"agree": 4, "disagree": 0, "too_close_to_tell": 2}, "mean_difference": 56.2, "mean_absolute_difference_as_percent_of_the_mean_size": 9.3, "mean_absolute_difference_in_changes_between_members_as_percent_of_their_mean_size": 9.7}, "optB88-vdW against rev-vdW-DF2": {"on_each_member's_sign": {"agree": 4, "disagree": 0}, "on_each_pair's_order": {"agree": 4, "disagree": 0, "too_close_to_tell": 2}, "mean_difference": 25.0, "mean_absolute_difference_as_percent_of_the_mean_size": 4.1, "mean_absolute_difference_in_changes_between_members_as_percent_of_their_mean_size": 19.4}}}, {"quantity": "the lowest temperature at which one dose of the precursor by itself leaves a C atom a nm² in broken ligands, in K", "methods_and_checks": ["Our own mean-field simulations of thermal ALD on one face of the film, every 25 °C from 50 to 650 °C, with rate constants from plane-wave DFT: rev-vdW-DF2's structures and vibrations, and each functional's single points. Doses are 10 Pa of the precursor for 2 s and 100 Pa of each co-reactant for 10 s. optB88-vdW is close kin to rev-vdW-DF2, and RPBE has no dispersion, which can give a molecule a false barrier to landing. The model has only the film's own surface and buries free carbon only where a quantity says so, so it can miss the decomposition that ends a real window. It assumes that by-products never return, so that an uphill cycle can run, that a dose of Si or B limits itself, and that just one layer of a compound film can react in a cycle, and mixes freely. It also assumes that H and a co-reactant's own species don't crowd the precursor's, though in DFT's layers they do. Many windows rest on that, so a note gives rev-vdW-DF2's value with shared crowding where it differs. Each cycle has its own list of steps, whose choice can change a carbon-bearing precursor's growth hundreds of times, and decide whether there is any. A full layer can jam, since a step's products need their whole size in it, which can give a false lack of growth. Growth can be very sensitive to those sizes: making one residue 7% smaller cut one cycle's a hundredfold, and giving fragments that differ only in H their own sizes, in place of one, moved some onsets by over 200 K, in several functionals alike. Growth counts as the film's where it's near its composition, the precursor doesn't go on depositing with its residues, and no one foreign solid stays favoured, with over one atom a nm² of its foreign elements on the face, through all the doses (in unlimited growth, the precursor's) of the last cycle, or of most of the last ones where they swing. One usually is after some dose, so a real film may be impure. Growth doesn't count as self-limited where a longer dose of the precursor, or of a co-reactant with Al or Zn, was found to raise the deposit steeply, to several layers. All four functionals put every checked deposition from a halide, a carbonyl or RuO4 too far uphill, by about half of its enthalpy's mean size, so a lack of growth, or etching, may be false even where they agree. This model missed our pass mark against published processes (70% of each outcome right, and temperatures within 50 K, better than guessing their median and 75% in order). So did an earlier version, whose cases guided its changes. It ran at its own doses, on flat faces, and is fitted to no case, but wasn't built blind to any. Growth counted, self-limited or not, at any temperature that the paper tried, unless one foreign solid stayed favoured. The figures are rev-vdW-DF2's. Its new cases are too few for a pass. Of 6 processes that grew the metal, it grew it in 3, but all of those are just old cases with one more dose. In 6 that grew an oxide or a nitride, it grew no metal, but nothing else either. For 7 precursors, its temperatures of decomposition were a mean 219 K from the published ones (42% of the absolute temperature; +162 K with its sign), or 120 K (23%; +40 K) if their carbon can become graphite, against 85 K for guessing their median. Many of the published ones are only upper bounds, and one is disputed. On the old cases, which are no test of the changes, it grew the metal in 19 of the 24 that did (RPBE in 4, and rev-vdW-DF2 in 2 if every adsorbate crowds every other), and wrongly in 3 of the 11 that didn't. It was off by 78 K (16%; +58 K) in 18 lowest reported temperatures of growth, against 47 K for guessing, and by 267 K (50%; +255 K) in 8 of decomposition, or 126 K (24%; +37 K) with graphite, against 86 K. Temperatures outside 50 to 650 °C count as those ends, and without graphite 9 of the 15 precursors didn't decompose below 650 °C. Most of the processes that grew the metal burn the ligands of Ru, Rh or Ir, and none confirms the model's growth from a chloride, or of a silicide or an aluminide. The model also missed our pass mark on published processes for Co, Cu, Ni, Pt, W and four nitrides, with no silicide or aluminide among them. They were listed beforehand, but the model was then changed after runs on closely related cycles, and a few weren't calculated. In rev-vdW-DF2 it grew the metal in 13 of 15 that did (7 if every adsorbate crowds every other, and 4 in RPBE), though two of those were only a Cu precursor's own decomposition. The count stayed at 13 until more of nitrogen's steps were added, which made it 14, but that came after these results had been seen, so the gain is no test. It grew the metal in just 2 of 12 more that had been set aside as poorer tests. It grew a conducting nitride in 2 of 10 that did, and only from 450 °C. Of 28 that gave an oxide, another nitride or nothing, it wrongly grew the conductor in 11 (4 with that crowding), and nothing in 14. With O₂ or O₃ as the only co-reactant, all 12 processes of Co, Cu, Ni and W really gave oxides, but it gave the metal in 7. It was off by a mean 122 K (23% of the absolute temperature; +89 K with its sign) in 11 lowest reported temperatures of growth, most of all on the nitrides, against 79 K for guessing their median. In 11 temperatures of decomposition, many only bounds and none on Cu or Ni, it was off by 264 K (51%; +264 K), or 135 K (26%; +84 K) with graphite, against 66 K. Those figures count as 650 °C the 2 that didn't grow below that, and the 7 that didn't decompose (1 with graphite)."], "members": [{"member": "C49-TiSi₂(021)", "note": "None up to 923 K in RPBE. Perhaps lower in rev-vdW-DF2, r²SCAN+rVV10 and optB88-vdW. Any metal from the precursor by itself grows at this compound face's rates, though it would soon cover the face, so such growth may be false. The precursor's carbon has no sink in the model's main runs, so any that stays shuts the face, and limits the growth by assumption. A lack of deposition by the precursor alone, or a window's upper end, is therefore no sign that it's stable. In the other limit, if its carbon can also become graphite with no barrier, which may be too easy, the precursor alone first goes on depositing at 175 °C in rev-vdW-DF2. Only bare C atoms and chains become graphite, so any other fragments can jam the face, and delay that by over 100 K.", "rev-vdW-DF2": 323.0, "r²SCAN+rVV10": 323.0, "optB88-vdW": 323.0}, {"member": "C54-TiSi₂(111)", "note": "None up to 923 K in RPBE. With shared crowding, 398 K. Any metal from the precursor by itself grows at this compound face's rates, though it would soon cover the face, so such growth may be false. The precursor's carbon has no sink in the model's main runs, so any that stays shuts the face, and limits the growth by assumption. A lack of deposition by the precursor alone, or a window's upper end, is therefore no sign that it's stable. In the other limit, if its carbon can also become graphite with no barrier, which may be too easy, the precursor alone first goes on depositing at 225 °C in rev-vdW-DF2. Only bare C atoms and chains become graphite, so any other fragments can jam the face, and delay that by over 100 K. Near or below the simulated amounts of C*, DFT's layers rebuild the face or react, so their saturation is unsure, and a real face may go on reacting.", "rev-vdW-DF2": 373.0, "r²SCAN+rVV10": 423.0, "optB88-vdW": 423.0}, {"member": "C54-TiSi₂(131)", "note": "Perhaps lower in rev-vdW-DF2, r²SCAN+rVV10, optB88-vdW and RPBE. Any metal from the precursor by itself grows at this compound face's rates, though it would soon cover the face, so such growth may be false. The precursor's carbon has no sink in the model's main runs, so any that stays shuts the face, and limits the growth by assumption. A lack of deposition by the precursor alone, or a window's upper end, is therefore no sign that it's stable. In the other limit, if its carbon can also become graphite with no barrier, which may be too easy, the precursor alone first goes on depositing at 500 °C in rev-vdW-DF2. Only bare C atoms and chains become graphite, so any other fragments can jam the face, and delay that by over 100 K.", "rev-vdW-DF2": 323.0, "r²SCAN+rVV10": 323.0, "optB88-vdW": 323.0, "RPBE": 323.0}, {"member": "Ti₅Si₃(0001)", "note": "Perhaps lower in rev-vdW-DF2, r²SCAN+rVV10, optB88-vdW and RPBE. Any metal from the precursor by itself grows at this compound face's rates, though it would soon cover the face, so such growth may be false. The precursor's carbon has no sink in the model's main runs, so any that stays shuts the face, and limits the growth by assumption. A lack of deposition by the precursor alone, or a window's upper end, is therefore no sign that it's stable. In the other limit, if its carbon can also become graphite with no barrier, which may be too easy, the precursor alone first goes on depositing at 300 °C in rev-vdW-DF2. Only bare C atoms and chains become graphite, so any other fragments can jam the face, and delay that by over 100 K.", "rev-vdW-DF2": 323.0, "r²SCAN+rVV10": 323.0, "optB88-vdW": 323.0, "RPBE": 323.0}], "agreement": {"margin": 25.0, "all methods but RPBE": {"on_each_member's_sign": {"agree": 4, "disagree": 0}, "on_each_pair's_order": {"agree": 3, "disagree": 0, "too_close_to_tell": 3}}, "all methods": {"on_each_member's_sign": {"agree": 4, "disagree": 0}, "on_each_pair's_order": {"agree": 3, "disagree": 0, "too_close_to_tell": 3}}, "r²SCAN+rVV10 against rev-vdW-DF2": {"on_each_member's_sign": {"agree": 4, "disagree": 0}, "on_each_pair's_order": {"agree": 3, "disagree": 0, "too_close_to_tell": 3}, "mean_difference": 12.5, "mean_absolute_difference_as_percent_of_the_mean_size": 3.7, "mean_absolute_difference_in_changes_between_members_as_percent_of_their_mean_size": null}, "optB88-vdW against rev-vdW-DF2": {"on_each_member's_sign": {"agree": 4, "disagree": 0}, "on_each_pair's_order": {"agree": 3, "disagree": 0, "too_close_to_tell": 3}, "mean_difference": 12.5, "mean_absolute_difference_as_percent_of_the_mean_size": 3.7, "mean_absolute_difference_in_changes_between_members_as_percent_of_their_mean_size": null}, "RPBE against rev-vdW-DF2": {"on_each_member's_sign": {"agree": 2, "disagree": 0}, "on_each_pair's_order": {"agree": 0, "disagree": 0, "too_close_to_tell": 1}, "mean_difference": 0.0, "mean_absolute_difference_as_percent_of_the_mean_size": 0.0, "mean_absolute_difference_in_changes_between_members_as_percent_of_their_mean_size": null}}}, {"quantity": "the lowest temperature at which the precursor by itself goes on depositing if its carbon can also become graphite with no barrier, in K", "methods_and_checks": ["Our own mean-field simulations of thermal ALD on one face of the film, every 25 °C from 50 to 650 °C, with rate constants from plane-wave DFT: rev-vdW-DF2's structures and vibrations, and each functional's single points. Doses are 10 Pa of the precursor for 2 s and 100 Pa of each co-reactant for 10 s. optB88-vdW is close kin to rev-vdW-DF2, and RPBE has no dispersion, which can give a molecule a false barrier to landing. The model has only the film's own surface and buries free carbon only where a quantity says so, so it can miss the decomposition that ends a real window. It assumes that by-products never return, so that an uphill cycle can run, that a dose of Si or B limits itself, and that just one layer of a compound film can react in a cycle, and mixes freely. It also assumes that H and a co-reactant's own species don't crowd the precursor's, though in DFT's layers they do. Many windows rest on that, so a note gives rev-vdW-DF2's value with shared crowding where it differs. Each cycle has its own list of steps, whose choice can change a carbon-bearing precursor's growth hundreds of times, and decide whether there is any. A full layer can jam, since a step's products need their whole size in it, which can give a false lack of growth. Growth can be very sensitive to those sizes: making one residue 7% smaller cut one cycle's a hundredfold, and giving fragments that differ only in H their own sizes, in place of one, moved some onsets by over 200 K, in several functionals alike. Growth counts as the film's where it's near its composition, the precursor doesn't go on depositing with its residues, and no one foreign solid stays favoured, with over one atom a nm² of its foreign elements on the face, through all the doses (in unlimited growth, the precursor's) of the last cycle, or of most of the last ones where they swing. One usually is after some dose, so a real film may be impure. Growth doesn't count as self-limited where a longer dose of the precursor, or of a co-reactant with Al or Zn, was found to raise the deposit steeply, to several layers. All four functionals put every checked deposition from a halide, a carbonyl or RuO4 too far uphill, by about half of its enthalpy's mean size, so a lack of growth, or etching, may be false even where they agree. This model missed our pass mark against published processes (70% of each outcome right, and temperatures within 50 K, better than guessing their median and 75% in order). So did an earlier version, whose cases guided its changes. It ran at its own doses, on flat faces, and is fitted to no case, but wasn't built blind to any. Growth counted, self-limited or not, at any temperature that the paper tried, unless one foreign solid stayed favoured. The figures are rev-vdW-DF2's. Its new cases are too few for a pass. Of 6 processes that grew the metal, it grew it in 3, but all of those are just old cases with one more dose. In 6 that grew an oxide or a nitride, it grew no metal, but nothing else either. For 7 precursors, its temperatures of decomposition were a mean 219 K from the published ones (42% of the absolute temperature; +162 K with its sign), or 120 K (23%; +40 K) if their carbon can become graphite, against 85 K for guessing their median. Many of the published ones are only upper bounds, and one is disputed. On the old cases, which are no test of the changes, it grew the metal in 19 of the 24 that did (RPBE in 4, and rev-vdW-DF2 in 2 if every adsorbate crowds every other), and wrongly in 3 of the 11 that didn't. It was off by 78 K (16%; +58 K) in 18 lowest reported temperatures of growth, against 47 K for guessing, and by 267 K (50%; +255 K) in 8 of decomposition, or 126 K (24%; +37 K) with graphite, against 86 K. Temperatures outside 50 to 650 °C count as those ends, and without graphite 9 of the 15 precursors didn't decompose below 650 °C. Most of the processes that grew the metal burn the ligands of Ru, Rh or Ir, and none confirms the model's growth from a chloride, or of a silicide or an aluminide. The model also missed our pass mark on published processes for Co, Cu, Ni, Pt, W and four nitrides, with no silicide or aluminide among them. They were listed beforehand, but the model was then changed after runs on closely related cycles, and a few weren't calculated. In rev-vdW-DF2 it grew the metal in 13 of 15 that did (7 if every adsorbate crowds every other, and 4 in RPBE), though two of those were only a Cu precursor's own decomposition. The count stayed at 13 until more of nitrogen's steps were added, which made it 14, but that came after these results had been seen, so the gain is no test. It grew the metal in just 2 of 12 more that had been set aside as poorer tests. It grew a conducting nitride in 2 of 10 that did, and only from 450 °C. Of 28 that gave an oxide, another nitride or nothing, it wrongly grew the conductor in 11 (4 with that crowding), and nothing in 14. With O₂ or O₃ as the only co-reactant, all 12 processes of Co, Cu, Ni and W really gave oxides, but it gave the metal in 7. It was off by a mean 122 K (23% of the absolute temperature; +89 K with its sign) in 11 lowest reported temperatures of growth, most of all on the nitrides, against 79 K for guessing their median. In 11 temperatures of decomposition, many only bounds and none on Cu or Ni, it was off by 264 K (51%; +264 K), or 135 K (26%; +84 K) with graphite, against 66 K. Those figures count as 650 °C the 2 that didn't grow below that, and the 7 that didn't decompose (1 with graphite)."], "members": [{"member": "C49-TiSi₂(021)", "note": "No temperature can be given in RPBE. With shared crowding, 798 K. Any metal from the precursor by itself grows at this compound face's rates, though it would soon cover the face, so such growth may be false. The precursor's carbon has no sink in the model's main runs, so any that stays shuts the face, and limits the growth by assumption. A lack of deposition by the precursor alone, or a window's upper end, is therefore no sign that it's stable. In the other limit, if its carbon can also become graphite with no barrier, which may be too easy, the precursor alone first goes on depositing at 175 °C in rev-vdW-DF2. Only bare C atoms and chains become graphite, so any other fragments can jam the face, and delay that by over 100 K.", "rev-vdW-DF2": 448.0, "r²SCAN+rVV10": 548.0, "optB88-vdW": 523.0}, {"member": "C54-TiSi₂(111)", "note": "No temperature can be given in RPBE. Any metal from the precursor by itself grows at this compound face's rates, though it would soon cover the face, so such growth may be false. The precursor's carbon has no sink in the model's main runs, so any that stays shuts the face, and limits the growth by assumption. A lack of deposition by the precursor alone, or a window's upper end, is therefore no sign that it's stable. In the other limit, if its carbon can also become graphite with no barrier, which may be too easy, the precursor alone first goes on depositing at 225 °C in rev-vdW-DF2. Only bare C atoms and chains become graphite, so any other fragments can jam the face, and delay that by over 100 K. Near or below the simulated amounts of C*, DFT's layers rebuild the face or react, so their saturation is unsure, and a real face may go on reacting.", "rev-vdW-DF2": 498.0, "r²SCAN+rVV10": 523.0, "optB88-vdW": 498.0}, {"member": "C54-TiSi₂(131)", "note": "No temperature can be given in RPBE. With shared crowding, 823 K. Any metal from the precursor by itself grows at this compound face's rates, though it would soon cover the face, so such growth may be false. The precursor's carbon has no sink in the model's main runs, so any that stays shuts the face, and limits the growth by assumption. A lack of deposition by the precursor alone, or a window's upper end, is therefore no sign that it's stable. In the other limit, if its carbon can also become graphite with no barrier, which may be too easy, the precursor alone first goes on depositing at 500 °C in rev-vdW-DF2. Only bare C atoms and chains become graphite, so any other fragments can jam the face, and delay that by over 100 K.", "rev-vdW-DF2": 773.0, "r²SCAN+rVV10": 773.0, "optB88-vdW": 823.0}, {"member": "Ti₅Si₃(0001)", "note": "With shared crowding, 598 K. Any metal from the precursor by itself grows at this compound face's rates, though it would soon cover the face, so such growth may be false. The precursor's carbon has no sink in the model's main runs, so any that stays shuts the face, and limits the growth by assumption. A lack of deposition by the precursor alone, or a window's upper end, is therefore no sign that it's stable. In the other limit, if its carbon can also become graphite with no barrier, which may be too easy, the precursor alone first goes on depositing at 300 °C in rev-vdW-DF2. Only bare C atoms and chains become graphite, so any other fragments can jam the face, and delay that by over 100 K.", "rev-vdW-DF2": 573.0, "r²SCAN+rVV10": 623.0, "optB88-vdW": 598.0, "RPBE": 673.0}], "agreement": {"margin": 25.0, "all methods but RPBE": {"on_each_member's_sign": {"agree": 4, "disagree": 0}, "on_each_pair's_order": {"agree": 5, "disagree": 0, "too_close_to_tell": 1}}, "all methods": {"on_each_member's_sign": {"agree": 4, "disagree": 0}, "on_each_pair's_order": {"agree": 5, "disagree": 0, "too_close_to_tell": 1}}, "r²SCAN+rVV10 against rev-vdW-DF2": {"on_each_member's_sign": {"agree": 4, "disagree": 0}, "on_each_pair's_order": {"agree": 5, "disagree": 0, "too_close_to_tell": 1}, "mean_difference": 43.8, "mean_absolute_difference_as_percent_of_the_mean_size": 7.6, "mean_absolute_difference_in_changes_between_members_as_percent_of_their_mean_size": 31.0}, "optB88-vdW against rev-vdW-DF2": {"on_each_member's_sign": {"agree": 4, "disagree": 0}, "on_each_pair's_order": {"agree": 5, "disagree": 0, "too_close_to_tell": 1}, "mean_difference": 37.5, "mean_absolute_difference_as_percent_of_the_mean_size": 6.5, "mean_absolute_difference_in_changes_between_members_as_percent_of_their_mean_size": 23.8}}}, {"quantity": "the width of the film's window of self-limited growth up to 400 °C, in K (25 for each temperature in it)", "methods_and_checks": ["Our own mean-field simulations of thermal ALD on one face of the film, every 25 °C from 50 to 650 °C, with rate constants from plane-wave DFT: rev-vdW-DF2's structures and vibrations, and each functional's single points. Doses are 10 Pa of the precursor for 2 s and 100 Pa of each co-reactant for 10 s. optB88-vdW is close kin to rev-vdW-DF2, and RPBE has no dispersion, which can give a molecule a false barrier to landing. The model has only the film's own surface and buries free carbon only where a quantity says so, so it can miss the decomposition that ends a real window. It assumes that by-products never return, so that an uphill cycle can run, that a dose of Si or B limits itself, and that just one layer of a compound film can react in a cycle, and mixes freely. It also assumes that H and a co-reactant's own species don't crowd the precursor's, though in DFT's layers they do. Many windows rest on that, so a note gives rev-vdW-DF2's value with shared crowding where it differs. Each cycle has its own list of steps, whose choice can change a carbon-bearing precursor's growth hundreds of times, and decide whether there is any. A full layer can jam, since a step's products need their whole size in it, which can give a false lack of growth. Growth can be very sensitive to those sizes: making one residue 7% smaller cut one cycle's a hundredfold, and giving fragments that differ only in H their own sizes, in place of one, moved some onsets by over 200 K, in several functionals alike. Growth counts as the film's where it's near its composition, the precursor doesn't go on depositing with its residues, and no one foreign solid stays favoured, with over one atom a nm² of its foreign elements on the face, through all the doses (in unlimited growth, the precursor's) of the last cycle, or of most of the last ones where they swing. One usually is after some dose, so a real film may be impure. Growth doesn't count as self-limited where a longer dose of the precursor, or of a co-reactant with Al or Zn, was found to raise the deposit steeply, to several layers. All four functionals put every checked deposition from a halide, a carbonyl or RuO4 too far uphill, by about half of its enthalpy's mean size, so a lack of growth, or etching, may be false even where they agree. This model missed our pass mark against published processes (70% of each outcome right, and temperatures within 50 K, better than guessing their median and 75% in order). So did an earlier version, whose cases guided its changes. It ran at its own doses, on flat faces, and is fitted to no case, but wasn't built blind to any. Growth counted, self-limited or not, at any temperature that the paper tried, unless one foreign solid stayed favoured. The figures are rev-vdW-DF2's. Its new cases are too few for a pass. Of 6 processes that grew the metal, it grew it in 3, but all of those are just old cases with one more dose. In 6 that grew an oxide or a nitride, it grew no metal, but nothing else either. For 7 precursors, its temperatures of decomposition were a mean 219 K from the published ones (42% of the absolute temperature; +162 K with its sign), or 120 K (23%; +40 K) if their carbon can become graphite, against 85 K for guessing their median. Many of the published ones are only upper bounds, and one is disputed. On the old cases, which are no test of the changes, it grew the metal in 19 of the 24 that did (RPBE in 4, and rev-vdW-DF2 in 2 if every adsorbate crowds every other), and wrongly in 3 of the 11 that didn't. It was off by 78 K (16%; +58 K) in 18 lowest reported temperatures of growth, against 47 K for guessing, and by 267 K (50%; +255 K) in 8 of decomposition, or 126 K (24%; +37 K) with graphite, against 86 K. Temperatures outside 50 to 650 °C count as those ends, and without graphite 9 of the 15 precursors didn't decompose below 650 °C. Most of the processes that grew the metal burn the ligands of Ru, Rh or Ir, and none confirms the model's growth from a chloride, or of a silicide or an aluminide. The model also missed our pass mark on published processes for Co, Cu, Ni, Pt, W and four nitrides, with no silicide or aluminide among them. They were listed beforehand, but the model was then changed after runs on closely related cycles, and a few weren't calculated. In rev-vdW-DF2 it grew the metal in 13 of 15 that did (7 if every adsorbate crowds every other, and 4 in RPBE), though two of those were only a Cu precursor's own decomposition. The count stayed at 13 until more of nitrogen's steps were added, which made it 14, but that came after these results had been seen, so the gain is no test. It grew the metal in just 2 of 12 more that had been set aside as poorer tests. It grew a conducting nitride in 2 of 10 that did, and only from 450 °C. Of 28 that gave an oxide, another nitride or nothing, it wrongly grew the conductor in 11 (4 with that crowding), and nothing in 14. With O₂ or O₃ as the only co-reactant, all 12 processes of Co, Cu, Ni and W really gave oxides, but it gave the metal in 7. It was off by a mean 122 K (23% of the absolute temperature; +89 K with its sign) in 11 lowest reported temperatures of growth, most of all on the nitrides, against 79 K for guessing their median. In 11 temperatures of decomposition, many only bounds and none on Cu or Ni, it was off by 264 K (51%; +264 K), or 135 K (26%; +84 K) with graphite, against 66 K. Those figures count as 650 °C the 2 that didn't grow below that, and the 7 that didn't decompose (1 with graphite)."], "members": [{"member": "C49-TiSi₂(021)", "note": "Any metal from the precursor by itself grows at this compound face's rates, though it would soon cover the face, so such growth may be false. The precursor's carbon has no sink in the model's main runs, so any that stays shuts the face, and limits the growth by assumption. A lack of deposition by the precursor alone, or a window's upper end, is therefore no sign that it's stable. In the other limit, if its carbon can also become graphite with no barrier, which may be too easy, the precursor alone first goes on depositing at 175 °C in rev-vdW-DF2. Only bare C atoms and chains become graphite, so any other fragments can jam the face, and delay that by over 100 K. ", "rev-vdW-DF2": 0.0, "r²SCAN+rVV10": 0.0, "optB88-vdW": 0.0, "RPBE": 0.0}, {"member": "C54-TiSi₂(111)", "note": "Any metal from the precursor by itself grows at this compound face's rates, though it would soon cover the face, so such growth may be false. The precursor's carbon has no sink in the model's main runs, so any that stays shuts the face, and limits the growth by assumption. A lack of deposition by the precursor alone, or a window's upper end, is therefore no sign that it's stable. In the other limit, if its carbon can also become graphite with no barrier, which may be too easy, the precursor alone first goes on depositing at 225 °C in rev-vdW-DF2. Only bare C atoms and chains become graphite, so any other fragments can jam the face, and delay that by over 100 K. Near or below the simulated amounts of C* and Si*, DFT's layers rebuild the face or react, so their saturation is unsure, and a real face may go on reacting.", "rev-vdW-DF2": 0.0, "r²SCAN+rVV10": 0.0, "optB88-vdW": 0.0, "RPBE": 0.0}, {"member": "C54-TiSi₂(131)", "note": "Any metal from the precursor by itself grows at this compound face's rates, though it would soon cover the face, so such growth may be false. The precursor's carbon has no sink in the model's main runs, so any that stays shuts the face, and limits the growth by assumption. A lack of deposition by the precursor alone, or a window's upper end, is therefore no sign that it's stable. In the other limit, if its carbon can also become graphite with no barrier, which may be too easy, the precursor alone first goes on depositing at 500 °C in rev-vdW-DF2. Only bare C atoms and chains become graphite, so any other fragments can jam the face, and delay that by over 100 K. ", "rev-vdW-DF2": 0.0, "r²SCAN+rVV10": 0.0, "optB88-vdW": 0.0, "RPBE": 0.0}, {"member": "Ti₅Si₃(0001)", "note": "Any metal from the precursor by itself grows at this compound face's rates, though it would soon cover the face, so such growth may be false. The precursor's carbon has no sink in the model's main runs, so any that stays shuts the face, and limits the growth by assumption. A lack of deposition by the precursor alone, or a window's upper end, is therefore no sign that it's stable. In the other limit, if its carbon can also become graphite with no barrier, which may be too easy, the precursor alone first goes on depositing at 300 °C in rev-vdW-DF2. Only bare C atoms and chains become graphite, so any other fragments can jam the face, and delay that by over 100 K. Up to 400 °C the film is etched as TiI4 (which is assumed to be as volatile as TiBr4) in only some functionals (300 to 350 °C in rev-vdW-DF2; 250 to 400 °C in optB88-vdW; 200 to 325 °C in RPBE), so that may be their error.", "rev-vdW-DF2": 0.0, "r²SCAN+rVV10": 0.0, "optB88-vdW": 0.0, "RPBE": 0.0}], "agreement": {"margin": 25.0, "all methods but RPBE": {"on_each_member's_sign": {"agree": 0, "disagree": 0, "too_close_to_tell": 4}, "on_each_pair's_order": {"agree": 0, "disagree": 0, "too_close_to_tell": 6}}, "all methods": {"on_each_member's_sign": {"agree": 0, "disagree": 0, "too_close_to_tell": 4}, "on_each_pair's_order": {"agree": 0, "disagree": 0, "too_close_to_tell": 6}}, "r²SCAN+rVV10 against rev-vdW-DF2": {"on_each_member's_sign": {"agree": 0, "disagree": 0, "too_close_to_tell": 4}, "on_each_pair's_order": {"agree": 0, "disagree": 0, "too_close_to_tell": 6}, "mean_difference": 0.0, "mean_absolute_difference_as_percent_of_the_mean_size": null, "mean_absolute_difference_in_changes_between_members_as_percent_of_their_mean_size": null}, "optB88-vdW against rev-vdW-DF2": {"on_each_member's_sign": {"agree": 0, "disagree": 0, "too_close_to_tell": 4}, "on_each_pair's_order": {"agree": 0, "disagree": 0, "too_close_to_tell": 6}, "mean_difference": 0.0, "mean_absolute_difference_as_percent_of_the_mean_size": null, "mean_absolute_difference_in_changes_between_members_as_percent_of_their_mean_size": null}, "RPBE against rev-vdW-DF2": {"on_each_member's_sign": {"agree": 0, "disagree": 0, "too_close_to_tell": 4}, "on_each_pair's_order": {"agree": 0, "disagree": 0, "too_close_to_tell": 6}, "mean_difference": 0.0, "mean_absolute_difference_as_percent_of_the_mean_size": null, "mean_absolute_difference_in_changes_between_members_as_percent_of_their_mean_size": null}}}]}